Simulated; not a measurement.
{"material": "Pm-3m Ba₃SnO(100) on I-42d ZnSnAs₂(100)", "family": "metals on semiconductors and insulators", "design": {"substrate": "ZnSnAs2", "film": "Ba3SnO", "fit": 1}, "method": "One abrupt interface between two stoichiometric slabs in vacuum, at 0 K, with the film strained to the substrate. Indices are on the axes of each space group's standard setting. Each crystal was relaxed beforehand in r²SCAN+rVV10 in VASP. The learned potential PET-MAD ranked its faces and endings, and with D3 chose the arrangement, and but for magnetic metals and some other magnets set the film's thinning and inner displacements and each slab's far face, which DFT holds as they are. r²SCAN+rVV10 in our DFT code (PAW, 480 eV, dipole correction) relaxed up to 6 Å on each side of the interface, and the same atoms of each slab alone, for up to three pairs of endings. The values are those of the pair with the highest work of separation less the cost of its two cuts, which is the potential's less what the bare slabs gain in DFT. Band edges are those of the unstrained bulk crystals in HSE06, plus any spin–orbit shift from r²SCAN in VASP, lined up by the atoms' potentials in each slab's middle, and followed to the interface along any field there.", "check_against_measurements": {"summary": "The barriers were compared with published measurements on 249 pairs, whatever face was measured and with a pair's two barriers related by its measured gap, and were 0.45 eV off for electrons and 0.53 for holes (root mean square), with the largest misses on wide gaps. Their differences between two substrates under one metal beat predicting none, though for electrons only narrowly without the gaps of over 5 eV, but those between two metals on one substrate didn't: they were 0.44 eV off against 0.38, though 70% of those measured at 0.2 eV or more had the right sign. The works were compared with those of 62 pairs, mostly from liquid drops on ceramics or glass and then raised by 28% (the median by which the solid metals' calculated surface energies exceed their liquids' measured surface tensions), and were 0.76 J/m² too high on average, most of all on nitrides, SiC and diamond, and their differences were worse than predicting none (1.04 against 0.54 J/m²). The dipole is unchecked. Where two metals' barriers were calculated to differ by 0.65 eV or more, the measured difference was typically a third of that, so a ranking of metals is the calculation's, and may not hold in real contacts. The 25 electron barriers that were calculated at 0.6 eV or less, with 1.5 eV or more for holes, were 0.5 eV too low on average. About a fifth of the library was added after this comparison: most of its magnets, ordered alloys and semimetals, every crystal of over 24 atoms, and those with Pr, Nd or a noble gas. Eleven electron barriers with those metals, seven of them Cr's, were then 0.77 eV off, or 0.43 without Cr on BN, which was 2.2 eV too low. Three more were stopped unfinished.", "properties": {"electron barrier": {"bar": "missed, with an error in a change of substrate of 0.63 eV, against a bar of 0.40 and 1.31 for predicting no change", "least_change_taken_as_resolved": "0.65 eV"}, "hole barrier": {"bar": "missed, with an error in a change of substrate of 0.80 eV, against a bar of 0.40 and 1.71 for predicting no change", "least_change_taken_as_resolved": "0.8 eV"}}, "failed": {"a barrier's change between two metals on one substrate": "an error of 0.44 eV, against a bar of 0.40 and 0.38 for predicting no change", "work of separation": "an error in a change of 1.04 J/m², against a bar of 0.45 and 0.54 for predicting no change"}}, "warnings": ["Nothing tests how far the two crystals would react in time, or whether this interface could be grown. Other faces, endings or oxygen contents can give very different values."], "caution": "Some of these results are doubtful; see the notes after them.", "substrate": {"formula": "ZnSnAs2", "space_group": "I-42d", "lattice_lengths_A": [5.851, 5.851, 11.709], "face": "(100)", "cells_in_the_ending": 1, "outer_planes_before_relaxing": "As₂, Zn₂Sn₂ at 1.6 Å, As₄ at 3.1 Å (the cut goes through a plane of As₄, and leaves it partly filled, with As₂)", "on_the_relaxed_bare_face": "each element's outermost atom lies at a depth of 0.0 Å for As, 1.5 Å for Sn and 1.7 Å for Zn", "hse06_gap_eV": 0.64, "r2scan_rvv10_gap_without_spin_orbit_coupling_eV": 0.35, "spin_orbit_coupling_included": true, "bare_ionisation_energy_eV": 5.02, "bare_electron_affinity_eV": 4.37}, "film": {"formula": "Ba3SnO", "space_group": "Pm-3m", "lattice_lengths_A": [5.438, 5.438, 5.438], "face": "(100)", "cells_in_the_ending": 1, "outer_planes_before_relaxing": "Ba₂O, BaSn at 2.7 Å", "on_the_relaxed_bare_face": "each element's outermost atom lies at a depth of 0.0 Å for Ba, 0.3 Å for O and 2.7 Å for Sn", "note": "The lattice lengths are the unstrained crystal's, and the bare levels the strained film's.", "bare_work_function_eV": 2.67}, "fit": "5 cells of Ba₃SnO(100) on 2 of ZnSnAs₂(100), with [02-1] along [010], in 137.0 Å² and 203 atoms; the film is strained by −3.7% and −3.8% in the plane and +3.1% along its normal", "values": {"electron_barrier_eV": 0.55, "hole_barrier_eV": 0.1, "work_of_separation_J_per_m2": 1.44, "shortest_distance_across_A": 3.14, "interface_dipole_eV": -2.25}, "standard_errors": {"work_of_separation_J_per_m2": 0.02, "electron_barrier_eV": 0.3, "hole_barrier_eV": 0.3, "interface_dipole_eV": 0.57, "shortest_distance_across_A": 0.04}, "definitions": {"electron_barrier_eV": "The substrate's conduction edge less the Fermi level.", "hole_barrier_eV": "The Fermi level less the substrate's valence edge.", "work_of_separation_J_per_m2": "The energy to part the interface into two relaxed slabs, with the film still strained.", "shortest_distance_across_A": "The shortest distance between an atom of the substrate and one of the film.", "interface_dipole_eV": "How far joining raises the film's levels against the substrate's, from where a common vacuum level puts them.", "standard_errors": "Rough allowances for tied endings, a field in a slab, charge in r²SCAN's bands or a semimetal's gap on the k-mesh. They aren't statistical, and leave out the method's own error."}, "search": ["the learned potential PET-MAD, with D3's dispersion, relaxed 64 placings of 4 pairs of endings, and has a work of separation of 1.32 J/m² for this one", "ZnSnAs₂ ends, before relaxing and in one cell of its face, in As₂, Zn₂Sn₂ at 1.6 Å, As₄ at 3.1 Å (the cut goes through a plane of As₄, and leaves it partly filled, with As₂)", "Ba₃SnO ends, before relaxing and in one cell of its face, in Ba₂O, BaSn at 2.7 Å"], "other_endings": ["in the same DFT with ZnSnAs₂ ending in ZnSn, As₄ at 1.5 Å, Zn₂Sn₂ at 2.9 Å (the cut goes through a plane of Zn₂Sn₂, and leaves it partly filled, with ZnSn), which ranks 0.05 J/m² behind: electron barrier 0.10 eV, hole barrier 0.54 eV, dipole −1.18 eV and work of separation 1.49 J/m², with a bare ionisation energy of 4.39 eV for ZnSnAs₂ and Ba–As nearest across (its joined cell's furthest atom, of Zn, moved 1.65 Å; less sure, for charge in r²SCAN's own bands and a rearranged joined cell)", "in the same DFT with ZnSnAs₂ ending in ZnSn, As₄ at 1.5 Å, Zn₂Sn₂ at 2.9 Å (the cut goes through a plane of Zn₂Sn₂, and leaves it partly filled, with ZnSn) and Ba₃SnO ending in BaSn, Ba₂O at 2.7 Å, which ranks 0.30 J/m² behind: electron barrier 0.31 eV, hole barrier 0.33 eV, dipole −1.15 eV and work of separation 1.22 J/m², with a bare ionisation energy of 4.39 eV for ZnSnAs₂, a bare work function of 2.91 eV for Ba₃SnO and Sn–Zn nearest across (its joined cell's furthest atom, of Ba, moved 1.94 Å; less sure, for a rearranged joined cell and the start of a reaction or of mixing)", "another pair of endings ties with the first, in this ranking or in the potential's alone, so its values could have come first"], "bonding": "shortest distance across 3.14 Å (Ba–As, the film's atom first); contacts within 1.17 times their covalent radii and 0.7 Å of both atoms' shortest: Ba–As 11.7 per nm² at 3.14–3.53 Å, Ba–Zn 4.4 per nm² at 3.46–3.85 Å, Ba–Sn 2.9 per nm² at 3.55–3.79 Å", "structure": {"cell_A": [[11.701, 0.0, 0.0], [0.0, 11.709, 0.0], [0.0, 0.0, 53.76]], "symbols": "As As Zn Zn Sn Sn As As As As Zn Zn Sn Sn As As As As Zn Zn Sn Sn As As As As Zn Zn Sn Sn As As As As Zn Zn Sn Sn As As As As Zn Zn Sn Sn As As As As Zn Zn Sn Sn As As As As Zn Zn Sn Sn As As As As Zn Zn Sn Sn As As As As Zn Zn Sn Sn As As As As Zn Zn Sn Sn As As As As Zn Zn Sn Sn As As As As Zn Zn Sn Sn As As As As Zn Zn Sn Sn As As As As Zn Zn Sn Sn As As As As Zn Zn Sn Sn As As Ba Sn Ba Ba O Ba Sn Ba Ba O Ba Sn Ba Ba O Ba Sn Ba Ba O Ba Sn Ba Ba O Ba Sn Ba Ba O Ba Sn Ba Ba O Ba Sn Ba Ba O Ba Sn Ba Ba O Ba Sn Ba Ba O Ba Sn Ba Ba O Ba Sn Ba Ba O Ba Sn Ba Ba O Ba Sn Ba Ba O Ba Sn Ba Ba O", "substrate_atoms": 128, "positions_from_the_learned_potential_A": [[5.17, 10.6, 6.97], [1.03, 0.71, 6.94], [2.3, 6.58, 8.91], [0.36, 2.33, 8.64], [3.04, 11.5, 8.49], [0.46, 8.63, 8.5], [1.41, 4.38, 9.67], [4.33, 7.48, 9.9], [4.42, 1.46, 9.98], [1.54, 10.24, 10.24], [11.69, 0.02, 11.41], [2.96, 8.78, 11.47], [11.64, 5.85, 11.36], [2.89, 2.98, 11.4], [4.39, 10.25, 12.73], [1.32, 1.46, 12.87], [1.6, 7.32, 12.87], [4.39, 4.39, 13.01], [2.93, 5.85, 14.33], [0.0, 2.93, 14.33], [2.93, 0.0, 14.33], [0.0, 8.78, 14.33], [1.46, 4.39, 15.66], [4.25, 7.32, 15.8], [4.53, 1.46, 15.8], [1.46, 10.25, 15.93], [0.0, 0.0, 17.26], [2.93, 8.78, 17.26], [0.0, 5.85, 17.26], [2.93, 2.93, 17.26], [4.39, 10.25, 18.58], [1.32, 1.46, 18.72], [1.6, 7.32, 18.72], [4.39, 4.39, 18.86], [2.93, 5.85, 20.18], [0.0, 2.93, 20.18], [2.93, 0.0, 20.18], [0.0, 8.78, 20.18], [1.46, 4.39, 21.51], [4.25, 7.32, 21.65], [4.53, 1.46, 21.65], [1.46, 10.25, 21.78], [0.0, 0.0, 23.11], [2.93, 8.78, 23.11], [0.0, 5.85, 23.11], [2.93, 2.93, 23.11], [4.39, 10.25, 24.44], [1.32, 1.46, 24.57], [1.6, 7.32, 24.57], [4.39, 4.39, 24.71], [2.92, 5.82, 26.07], [0.05, 2.96, 26.07], [2.88, 11.61, 25.98], [0.0, 8.8, 26.05], [1.57, 4.26, 27.47], [4.38, 7.24, 27.44], [4.4, 1.54, 27.22], [1.42, 10.25, 27.75], [0.15, 0.11, 29.37], [2.59, 8.29, 28.6], [11.63, 5.62, 28.97], [2.42, 2.04, 28.89], [1.8, 6.82, 30.39], [4.64, 1.75, 30.51], [11.02, 10.6, 6.97], [6.88, 0.71, 6.94], [8.15, 6.58, 8.91], [6.21, 2.33, 8.64], [8.89, 11.5, 8.49], [6.31, 8.63, 8.5], [7.26, 4.38, 9.67], [10.18, 7.48, 9.9], [10.27, 1.46, 9.98], [7.39, 10.24, 10.24], [5.84, 0.02, 11.41], [8.82, 8.78, 11.47], [5.79, 5.85, 11.36], [8.74, 2.98, 11.4], [10.24, 10.25, 12.73], [7.18, 1.46, 12.87], [7.45, 7.32, 12.87], [10.24, 4.39, 13.01], [8.78, 5.85, 14.33], [5.85, 2.93, 14.33], [8.78, 0.0, 14.33], [5.85, 8.78, 14.33], [7.31, 4.39, 15.66], [10.1, 7.32, 15.8], [10.38, 1.46, 15.8], [7.31, 10.25, 15.93], [5.85, 0.0, 17.26], [8.78, 8.78, 17.26], [5.85, 5.85, 17.26], [8.78, 2.93, 17.26], [10.24, 10.25, 18.58], [7.18, 1.46, 18.72], [7.45, 7.32, 18.72], [10.24, 4.39, 18.86], [8.78, 5.85, 20.18], [5.85, 2.93, 20.18], [8.78, 0.0, 20.18], [5.85, 8.78, 20.18], [7.31, 4.39, 21.51], [10.1, 7.32, 21.65], [10.38, 1.46, 21.65], [7.31, 10.25, 21.78], [5.85, 0.0, 23.11], [8.78, 8.78, 23.11], [5.85, 5.85, 23.11], [8.78, 2.93, 23.11], [10.24, 10.25, 24.44], [7.18, 1.46, 24.57], [7.45, 7.32, 24.57], [10.24, 4.39, 24.71], [8.77, 5.85, 26.02], [5.93, 3.06, 25.99], [8.88, 0.1, 26.03], [5.88, 8.86, 26.07], [7.26, 4.54, 27.38], [10.14, 7.28, 27.51], [10.47, 1.48, 27.59], [7.32, 10.52, 27.68], [6.17, 0.83, 28.77], [8.41, 8.54, 28.59], [5.74, 5.85, 29.25], [8.43, 2.67, 28.79], [6.83, 8.26, 30.33], [9.77, 4.37, 30.42], [1.11, 3.01, 46.82], [2.28, 6.52, 46.32], [3.45, 4.18, 43.77], [11.65, 5.36, 43.76], [1.11, 3.01, 43.89], [1.12, 3.01, 40.94], [2.29, 6.53, 40.94], [3.46, 4.18, 38.14], [11.65, 5.36, 38.14], [1.12, 3.01, 38.14], [1.2, 3.03, 35.29], [2.27, 6.57, 35.4], [3.44, 4.25, 32.01], [0.01, 5.49, 32.73], [1.19, 3.05, 32.77], [3.45, 10.04, 46.82], [4.63, 1.84, 46.32], [5.8, 11.21, 43.77], [2.28, 0.67, 43.76], [3.45, 10.04, 43.89], [3.46, 10.04, 40.94], [4.63, 1.84, 40.94], [5.8, 11.21, 38.14], [2.29, 0.67, 38.14], [3.46, 10.04, 38.14], [3.49, 10.0, 35.28], [4.65, 1.77, 35.39], [5.8, 10.99, 32.22], [2.34, 0.72, 32.47], [3.44, 9.99, 32.73], [8.13, 0.67, 46.82], [9.31, 4.18, 46.32], [10.48, 1.84, 43.77], [6.96, 3.01, 43.76], [8.13, 0.67, 43.89], [8.14, 0.67, 40.94], [9.31, 4.18, 40.94], [10.48, 1.84, 38.14], [6.97, 3.01, 38.14], [8.14, 0.67, 38.14], [8.16, 0.61, 35.14], [9.33, 4.16, 35.37], [10.58, 1.84, 32.26], [7.04, 2.99, 32.14], [8.18, 0.57, 32.6], [10.47, 7.7, 46.82], [11.65, 11.21, 46.32], [1.11, 8.87, 43.77], [9.3, 10.04, 43.76], [10.47, 7.7, 43.89], [10.48, 7.7, 40.94], [11.65, 11.21, 40.94], [1.12, 8.87, 38.14], [9.31, 10.04, 38.14], [10.48, 7.7, 38.14], [10.43, 7.92, 35.29], [11.69, 11.29, 35.33], [0.97, 9.19, 32.33], [9.23, 10.01, 31.84], [10.41, 7.91, 32.78], [5.79, 5.35, 46.82], [6.97, 8.87, 46.32], [8.14, 6.52, 43.77], [4.62, 7.7, 43.76], [5.79, 5.36, 43.89], [5.8, 5.36, 40.94], [6.97, 8.87, 40.94], [8.14, 6.53, 38.14], [4.63, 7.7, 38.14], [5.8, 5.36, 38.14], [5.7, 5.23, 35.27], [6.93, 8.83, 35.35], [8.14, 6.44, 32.61], [4.46, 7.57, 32.32], [5.75, 5.24, 32.81]], "relaxed_positions_A": [[5.17, 10.6, 6.97], [1.03, 0.71, 6.94], [2.3, 6.58, 8.91], [0.36, 2.33, 8.64], [3.04, 11.5, 8.49], [0.46, 8.63, 8.5], [1.41, 4.38, 9.67], [4.33, 7.48, 9.9], [4.42, 1.46, 9.98], [1.54, 10.24, 10.24], [11.69, 0.02, 11.41], [2.96, 8.78, 11.47], [11.64, 5.85, 11.36], [2.89, 2.98, 11.4], [4.39, 10.25, 12.73], [1.32, 1.46, 12.87], [1.6, 7.32, 12.87], [4.39, 4.39, 13.01], [2.93, 5.85, 14.33], [0.0, 2.93, 14.33], [2.93, 0.0, 14.33], [0.0, 8.78, 14.33], [1.46, 4.39, 15.66], [4.25, 7.32, 15.8], [4.53, 1.46, 15.8], [1.46, 10.25, 15.93], [0.0, 0.0, 17.26], [2.93, 8.78, 17.26], [0.0, 5.85, 17.26], [2.93, 2.93, 17.26], [4.39, 10.25, 18.58], [1.32, 1.46, 18.72], [1.6, 7.32, 18.72], [4.39, 4.39, 18.86], [2.93, 5.85, 20.18], [0.0, 2.93, 20.18], [2.93, 0.0, 20.18], [0.0, 8.78, 20.18], [1.46, 4.39, 21.51], [4.25, 7.32, 21.65], [4.53, 1.46, 21.65], [1.46, 10.25, 21.78], [0.0, 0.0, 23.11], [2.93, 8.78, 23.11], [0.0, 5.85, 23.11], [2.93, 2.93, 23.11], [4.39, 10.25, 24.44], [1.32, 1.46, 24.57], [1.6, 7.32, 24.57], [4.39, 4.39, 24.71], [2.92, 5.82, 26.06], [0.03, 2.94, 26.08], [2.88, 11.61, 25.97], [-0.0, 8.8, 26.05], [1.58, 4.24, 27.48], [4.39, 7.24, 27.44], [4.36, 1.58, 27.18], [1.42, 10.25, 27.76], [0.11, 0.03, 29.41], [2.63, 8.31, 28.61], [11.65, 5.64, 28.95], [2.39, 2.02, 28.91], [1.88, 6.78, 30.38], [4.66, 1.64, 30.55], [11.02, 10.6, 6.97], [6.88, 0.71, 6.94], [8.15, 6.58, 8.91], [6.21, 2.33, 8.64], [8.89, 11.5, 8.49], [6.31, 8.63, 8.5], [7.26, 4.38, 9.67], [10.18, 7.48, 9.9], [10.27, 1.46, 9.98], [7.39, 10.24, 10.24], [5.84, 0.02, 11.41], [8.82, 8.78, 11.47], [5.79, 5.85, 11.36], [8.74, 2.98, 11.4], [10.24, 10.25, 12.73], [7.18, 1.46, 12.87], [7.45, 7.32, 12.87], [10.24, 4.39, 13.01], [8.78, 5.85, 14.33], [5.85, 2.93, 14.33], [8.78, 0.0, 14.33], [5.85, 8.78, 14.33], [7.31, 4.39, 15.66], [10.1, 7.32, 15.8], [10.38, 1.46, 15.8], [7.31, 10.25, 15.93], [5.85, 0.0, 17.26], [8.78, 8.78, 17.26], [5.85, 5.85, 17.26], [8.78, 2.93, 17.26], [10.24, 10.25, 18.58], [7.18, 1.46, 18.72], [7.45, 7.32, 18.72], [10.24, 4.39, 18.86], [8.78, 5.85, 20.18], [5.85, 2.93, 20.18], [8.78, 0.0, 20.18], [5.85, 8.78, 20.18], [7.31, 4.39, 21.51], [10.1, 7.32, 21.65], [10.38, 1.46, 21.65], [7.31, 10.25, 21.78], [5.85, 0.0, 23.11], [8.78, 8.78, 23.11], [5.85, 5.85, 23.11], [8.78, 2.93, 23.11], [10.24, 10.25, 24.44], [7.18, 1.46, 24.57], [7.45, 7.32, 24.57], [10.24, 4.39, 24.71], [8.76, 5.84, 26.03], [5.95, 3.08, 25.98], [8.88, 0.09, 26.04], [5.88, 8.85, 26.05], [7.28, 4.51, 27.42], [10.14, 7.29, 27.53], [10.48, 1.45, 27.61], [7.31, 10.47, 27.67], [5.93, 0.59, 28.72], [8.4, 8.51, 28.63], [5.75, 5.83, 29.24], [8.45, 2.64, 28.87], [6.8, 8.29, 30.36], [9.76, 4.46, 30.41], [1.11, 3.01, 46.8], [2.28, 6.52, 46.31], [3.45, 4.18, 43.75], [11.64, 5.36, 43.75], [1.11, 3.01, 43.87], [1.12, 3.01, 40.93], [2.29, 6.53, 40.93], [3.46, 4.18, 38.12], [11.65, 5.35, 38.12], [1.12, 3.01, 38.12], [1.18, 3.04, 35.26], [2.26, 6.54, 35.46], [3.48, 4.21, 31.93], [0.04, 5.51, 32.71], [1.19, 3.05, 32.75], [3.45, 10.04, 46.8], [4.62, 1.84, 46.31], [5.79, 11.21, 43.75], [2.28, 0.67, 43.75], [3.45, 10.04, 43.87], [3.46, 10.04, 40.93], [4.63, 1.84, 40.93], [5.8, 11.21, 38.12], [2.29, 0.67, 38.12], [3.46, 10.04, 38.12], [3.44, 9.97, 35.26], [4.64, 1.74, 35.42], [5.8, 10.96, 32.27], [2.34, 0.71, 32.46], [3.42, 9.97, 32.74], [8.13, 0.67, 46.8], [9.3, 4.18, 46.31], [10.47, 1.84, 43.75], [6.96, 3.01, 43.75], [8.13, 0.67, 43.87], [8.14, 0.67, 40.93], [9.31, 4.18, 40.93], [10.48, 1.84, 38.12], [6.97, 3.01, 38.12], [8.14, 0.67, 38.12], [8.2, 0.64, 35.11], [9.34, 4.2, 35.43], [10.64, 1.87, 32.09], [7.06, 2.98, 32.12], [8.19, 0.59, 32.61], [10.47, 7.7, 46.8], [11.64, 11.21, 46.31], [1.11, 8.87, 43.75], [9.3, 10.04, 43.75], [10.47, 7.7, 43.87], [10.48, 7.7, 40.93], [11.65, 11.21, 40.93], [1.12, 8.87, 38.12], [9.31, 10.04, 38.12], [10.48, 7.7, 38.12], [10.44, 7.94, 35.23], [11.7, 11.29, 35.39], [0.96, 9.21, 32.14], [9.25, 10.08, 31.76], [10.44, 7.95, 32.75], [5.79, 5.35, 46.8], [6.96, 8.87, 46.31], [8.13, 6.52, 43.75], [4.62, 7.7, 43.75], [5.79, 5.36, 43.87], [5.8, 5.35, 40.93], [6.97, 8.87, 40.93], [8.14, 6.53, 38.12], [4.63, 7.7, 38.12], [5.8, 5.35, 38.12], [5.72, 5.22, 35.25], [6.92, 8.83, 35.4], [8.16, 6.45, 32.53], [4.44, 7.54, 32.32], [5.76, 5.24, 32.82]], "largest_force_eV_per_A": 0.056}, "notes_on_the_results": {"known_limit": "Against measurements of liquid metals on crystals with a gap, this method's works of separation did worse than predicting no change. They are those of ideal, clean faces, and can be many times the measured ones, above all on diamond, SiC and nitrides. Our DFT code often warns that a k-mesh, which is shifted off Γ, lacks the crystal's symmetry. For 107 bulk crystals with that warning, the HSE06 gaps were within 0.1 eV of VASP's. Its effect on the slabs is untested. ", "warnings": ["ZnSnAs₂'s bare levels, and so the dipole, are those of its partly filled plane, and may be far from a real surface's. So may the line-up, where the crystals hardly bond.", "The Fermi level has reached r²SCAN's own valence band, whose carriers hold it back, so the barriers are less sure. The edges are read just behind the relaxed atoms.", "Ba₃SnO has few states at its Fermi level, which its faces, strain or doping can therefore move, and it's calculated without spin–orbit coupling.", "The joined cell has rearranged, moving an atom of As in ZnSnAs₂ by 2.8 Å, and another search could end elsewhere.", "The crystals have begun to react or mix, and the values include that. These atoms have lost at least half of their shortest bonds to their own crystal, and are bonded to the other: 1 As of ZnSnAs₂ (from Sn to Ba)."]}, "run_times": ["structure search with the learned potential PET-MAD and D3 (203 atoms): 527 s on 16 vCPUs (AMD EPYC).", "r²SCAN+rVV10 potentials and edges of a bulk crystal in our DFT code (8 atoms): 6 s on 16 vCPUs (AMD EPYC).", "HSE06 band edges of a bulk crystal in our DFT code (8 atoms): 9 s on 16 vCPUs (AMD EPYC).", "r²SCAN+rVV10 relaxation of a slab in our DFT code, 4 runs (128 to 203 atoms): 172 to 2,156 s each on 16 vCPUs (AMD EPYC, Intel Xeon).", "r²SCAN+rVV10 single point of a slab in our DFT code, 4 runs (128 to 203 atoms): 187 to 786 s each on 60 vCPUs (Intel Xeon).", "r²SCAN+rVV10 relaxation of a slab in our DFT code, 2 runs (75 atoms): 244 to 465 s each on 16 vCPUs (AMD EPYC, Intel Xeon).", "r²SCAN+rVV10 single point of a slab in our DFT code, 2 runs (75 atoms): 474 to 656 s each on 16 vCPUs (Intel Xeon).", "r²SCAN+rVV10 relaxation of a slab in our DFT code (203 atoms): 4,804 s on 60 vCPUs (Intel Xeon).", "r²SCAN+rVV10 single point of a slab in our DFT code (203 atoms): 9,103 s on 60 vCPUs (Intel Xeon)."]}